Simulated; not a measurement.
{"property": "nucleation of a metal on a surface: a small cluster, flat against heaped", "metal": "Nb", "atoms": 2, "substrate": "bare MgO(100)", "series": ["Nb clusters on bare MgO(100), by the number of atoms", "Clusters of 2 atoms on bare MgO(100), by the metal", "Clusters of 2 Nb atoms, by the substrate"], "slab": "The slab was cut from the bulk crystal, with 3 planes, of which the lowest is held. Its back is bare and relaxed. Its cell has 96 atoms.", "method": "Plane-wave PAW DFT, with a dipole correction, a 2×2 k-mesh shifted off Γ and 0.03 eV of Gaussian smearing, from which the energies are extrapolated to none. r²SCAN+rVV10 (cutoff 570 eV) chose the structures. PBEsol (510 eV) and rev-vdW-DF2 (510 eV) relaxed those again wherever they give a value, with no wider search. All are on r²SCAN+rVV10's lattice. HSE06+D3(BJ) (510 eV) gives single points on r²SCAN+rVV10's structures. In the DFT code each final energy had a search for lower electronic states with collinear spins, which doesn't try every magnetic order. There is no spin–orbit, zero-point or thermal term, and no vibrations were calculated. The free atom is in each method's lowest state, which needn't be the real atom's.", "search": "The learned potentials PET-MAD-S v1.6.0 and PET-OMat-S v1.0.0 (with D3) and a third one relaxed 350 random, grown and altered starts, and any that split or came within 4.3 Å of its periodic image was dropped. r²SCAN+rVV10 at 450 eV on a 1×1 k-mesh shifted off Γ began to relax 7 of their low structures, and went on with 5, of which 2 had the full settings. A potential also chose some of the relaxations' steps, but every structure here ends on DFT's own forces (at most 0.06 eV/Å, or 0.08 in the other relaxed methods).", "definitions": "A cluster is heaped if an atom sits on top of others, or stands over 1.2 Å above one and clearly further from the slab, so an upright one counts. Any other is called flat, and can be tilted, puckered or even three-dimensional. Either may be a saddle. One under which a bond of the slab has parted counts apart, as reacted. Reactions, alloying and defects weren't searched for. But for their difference, the energies are of the lower of flat and heaped, and a positive binding is a gain.", "known_errors": "This method missed our own marks against measurements. In r²SCAN+rVV10, dimers' binding on metals had a median error of 47% (0.09 eV; always guessing the measured median gives 34%), too strong in 6 of 14, with the right sign in 10 of 11 changes over 0.1 eV. Lone atoms' binding, nearly all on metals, had a median error of 26% (0.53 eV; always guessing the measured median gives 15%), too strong in 21 of 26, with the right sign in 48 of 62 changes over 0.1 eV. Whether the flat cluster of six is the lower gave the observed wetting in 50 of 59 pairs, and wrongly said 'wets' in 9 and 'does not wet' in 0, while guessing that metals alone are wetted gets 50. No nitride, silica or passivated face was among these. A search of twice the effort from another seed, on 25 random pairs of this sort, ended over 0.1 eV lower for 8 of 129 structures and as much higher for 1 (by at most 1.2 eV, or 11% of that one's binding against free atoms). It found 6 forms that the first hadn't, and missed 3. With a denser mesh (and a metal one layer thicker) or a wider sheet, the binding per atom of 12 clusters of four against free atoms moved by at most 0.09 eV (2%). Heaped less flat moved by at most 0.11 eV (10% of its mean size), but for one case whose new search missed the lowest heap, by 2.0 eV.", "doubts": ["Some of these results are doubtful; see the notes after them."], "energies_eV": {"heaped less flat, for the whole cluster (positive if flat is lower)": {"r²SCAN+rVV10": 1.58, "HSE06+D3(BJ)": 1.7}, "binding per atom, against lone adatoms": {"r²SCAN+rVV10": 1.54, "PBEsol": 2.29, "rev-vdW-DF2": 2.17, "HSE06+D3(BJ)": 1.51}, "binding of the last atom, against a lone adatom": {"r²SCAN+rVV10": 3.07, "PBEsol": 4.58, "rev-vdW-DF2": 4.34, "HSE06+D3(BJ)": 3.02}, "energy per atom over the bulk metal": {"r²SCAN+rVV10": 3.56, "PBEsol": 3.68, "rev-vdW-DF2": 3.52}, "binding per atom, against free atoms": {"r²SCAN+rVV10": 3.2, "PBEsol": 4.02, "rev-vdW-DF2": 3.83, "HSE06+D3(BJ)": 3.33}}, "agreement_on_the_sign": {"heaped less flat, for the whole cluster (positive if flat is lower)": "all 2 methods agree", "binding per atom, against lone adatoms": "all 4 methods agree"}, "changes_of_form": ["In PBEsol the heaped cluster became flat.", "In rev-vdW-DF2 the heaped cluster became flat.", "Of the heaped structures that r²SCAN+rVV10 followed, 3 became flat. So the one that is given may be barely stable, or a saddle."], "structures_in_r²SCAN+rVV10": {"surface_cell_ang": [[11.87, 0.0], [0.0, 11.87]], "flat": {"shape": "a line", "raised_atoms": 0, "distances_between_neighbours_ang": [2.13], "each_atom's_nearest_in_the_slab_ang": ["O 2.23", "O 2.23"], "heights_over_the_clean_slab's_highest_atom_but_H_ang": [2.26, 2.26], "largest_move_of_a_slab_atom_but_H_ang": 0.11, "bader_charge_e": -0.05, "atoms'_Hirshfeld_moments_muB": [1.3, -1.3], "moment_of_the_cell_muB": 0.0, "highest_filled_and_lowest_empty_level_on_the_mesh_from_the_vacuum_eV": [-3.3, -2.15], "binding_within_the_cluster_lifted_off_and_frozen_eV": 3.55, "binding_of_that_frozen_cluster_to_the_slab_eV": 2.84, "distance_to_its_periodic_image_ang": 9.7, "atoms_from_its_middle_ang": ["Nb 0.00 1.06 0.00", "Nb 0.00 -1.06 0.00"], "nearest_slab_atoms_ang": ["O 0.00 -1.51 -2.18", "O 0.00 1.51 -2.18", "Mg 1.58 0.00 -2.26", "Mg -1.59 0.00 -2.26", "Mg 1.51 -3.01 -2.29", "Mg -1.51 3.01 -2.29", "Mg 1.51 3.01 -2.29", "Mg -1.51 -3.01 -2.29"]}, "heaped": {"shape": "a line", "raised_atoms": 1, "distances_between_neighbours_ang": [2.04], "each_atom's_nearest_in_the_slab_ang": ["O 4.24", "O 2.21"], "heights_over_the_clean_slab's_highest_atom_but_H_ang": [4.35, 2.32], "largest_move_of_a_slab_atom_but_H_ang": 0.12, "bader_charge_e": -0.05, "atoms'_Hirshfeld_moments_muB": [2.4, -0.2], "moment_of_the_cell_muB": 2.0, "highest_filled_and_lowest_empty_level_on_the_mesh_from_the_vacuum_eV": [-3.73, -2.49], "binding_within_the_cluster_lifted_off_and_frozen_eV": 3.59, "binding_of_that_frozen_cluster_to_the_slab_eV": 1.22, "distance_to_its_periodic_image_ang": 11.9, "atoms_from_its_middle_ang": ["Nb -0.04 0.09 1.01", "Nb 0.04 -0.09 -1.01"], "nearest_slab_atoms_ang": ["O 0.06 -0.11 -3.22", "Mg -1.48 1.43 -3.37", "Mg 1.59 1.43 -3.37", "Mg -1.48 -1.64 -3.37", "Mg 1.59 -1.64 -3.38"]}}, "states_in_HSE06+D3(BJ)": {"flat": {"moment_of_the_cell_muB": 0.0, "highest_filled_and_lowest_empty_level_on_the_mesh_from_the_vacuum_eV": [-3.6, -1.95]}, "heaped": {"moment_of_the_cell_muB": 2.0, "highest_filled_and_lowest_empty_level_on_the_mesh_from_the_vacuum_eV": [-3.96, -2.12]}, "clean slab": {"band_edges_from_the_vacuum_on_a_2x2_mesh_through_Gamma_eV": [-6.11, -1.22]}, "D3's_part_of_heaped_less_flat_which_can_jump_with_coordination_eV": 0.29}, "lone_adatom": {"binding_against_the_free_atom_eV": {"r²SCAN+rVV10": 1.66, "PBEsol": 1.74, "rev-vdW-DF2": 1.65, "HSE06+D3(BJ)": 1.82}, "in_r²SCAN+rVV10": {"each_atom's_nearest_in_the_slab_ang": ["O 2.21"], "heights_over_the_clean_slab's_highest_atom_but_H_ang": [2.29], "largest_move_of_a_slab_atom_but_H_ang": 0.08, "bader_charge_e": -0.03, "atoms'_Hirshfeld_moments_muB": [4.3], "moment_of_the_cell_muB": 5.0, "highest_filled_and_lowest_empty_level_on_the_mesh_from_the_vacuum_eV": [-3.16, -1.7]}}, "free_atom's_unpaired_electrons": {"r²SCAN+rVV10": 5.0, "PBEsol": 5.0, "rev-vdW-DF2": 5.0, "HSE06+D3(BJ)": 5.0}, "bulk_metal_cohesive_energy_eV": {"r²SCAN+rVV10": 6.76, "PBEsol": 7.7, "rev-vdW-DF2": 7.34}, "clean_slab_in_r²SCAN+rVV10": {"band_edges_from_the_vacuum_on_a_2x2_mesh_through_Gamma_eV": [-5.46, -1.36]}, "notes_on_the_results": {"doubts": ["The program questioned the state or energy of the free atom in PBEsol (fractionally_occupied_shell) and the free atom in rev-vdW-DF2 (fractionally_occupied_shell)."]}, "run_times": ["relaxations with a learned potential, and not DFT, 3 runs (97 to 98 atoms): 6 to 12 s each on one shared H100.", "search for a cluster's structures on the learned potential PET-MAD-S v1.6.0, 2 runs (97 to 98 atoms): 119 to 269 s each on 8 vCPUs (AMD EPYC, Intel Xeon).", "search for a cluster's structures on the learned potential PET-OMat-S v1.0.0, 2 runs (97 to 98 atoms): 119 to 446 s each on 8 vCPUs (AMD EPYC).", "r²SCAN+rVV10 points of a first look at a cluster, in the DFT code, 2 runs (97 to 98 atoms): 13 to 15 s each on one H100.", "r²SCAN+rVV10 points of a first look at a cluster (first steps chosen on PET-MAD-S v1.6.0, corrected to them), in the DFT code, 3 runs (97 to 98 atoms): 24 to 29 s each on one H100.", "r²SCAN+rVV10 points of a first look at a cluster (first steps chosen on PET-OMat-S v1.0.0, corrected to them), in the DFT code, 7 runs (97 to 98 atoms): 20 to 31 s each on one H100.", "r²SCAN+rVV10 points that relax a cluster (first steps chosen on PET-MAD-S v1.6.0, corrected to them), in the DFT code (98 atoms): 16 s on one H100.", "r²SCAN+rVV10 points that relax a cluster (first steps chosen on PET-OMat-S v1.0.0, corrected to them), in the DFT code, 5 runs (97 to 98 atoms): 17 to 92 s each on one H100.", "r²SCAN+rVV10 points that relax a cluster, with the search for lower states (first steps chosen on PET-MAD-S v1.6.0, corrected to them), in the DFT code (98 atoms): 41 s on one H100.", "r²SCAN+rVV10 points that relax a cluster, with the search for lower states (first steps chosen on PET-OMat-S v1.0.0, corrected to them), in the DFT code, 2 runs (97 to 98 atoms): 33 to 43 s each on one H100.", "PBEsol points that relax a cluster, with the search for lower states (first steps chosen on PET-MAD-S v1.6.0, corrected to them), in the DFT code (98 atoms): 33 s on one H100.", "rev-vdW-DF2 points that relax a cluster, with the search for lower states (first steps chosen on PET-MAD-S v1.6.0, corrected to them), in the DFT code (98 atoms): 30 s on one H100.", "HSE06+D3(BJ) single point of a cluster on its slab, with the search for lower states, in the DFT code, 3 runs (97 to 98 atoms): 62 to 67 s each on one H100.", "r²SCAN+rVV10 single points of a cluster lifted off its slab, with the search for lower states, in the DFT code, 2 runs (2 atoms): 12 to 13 s each on one H100.", "PBEsol points that relax a cluster, with the search for lower states (first steps chosen on PET-OMat-S v1.0.0, corrected to them), in the DFT code, 2 runs (97 to 98 atoms): 26 to 64 s each on one H100.", "PBEsol points that relax a cluster, with the search for lower states, in the DFT code (98 atoms): 46 s on one H100.", "rev-vdW-DF2 points that relax a cluster, with the search for lower states (first steps chosen on PET-OMat-S v1.0.0, corrected to them), in the DFT code, 2 runs (97 to 98 atoms): 29 to 66 s each on one H100.", "rev-vdW-DF2 points that relax a cluster, with the search for lower states, in the DFT code (98 atoms): 21 s on one H100.", "r²SCAN+rVV10 relaxation of a clean slab (96 atoms): 110 s on 16 vCPUs (AMD EPYC).", "test of whether clusters break a slab's bonds, on the learned potential PET-MAD-S v1.6.0 (100 atoms): 91 s on 4 vCPUs (Intel Xeon).", "test of whether clusters break a slab's bonds, on the learned potential PET-OMat-S v1.0.0 (100 atoms): 66 s on 4 vCPUs (Intel Xeon).", "drawing of a cluster's random starts, 14 runs (97 to 102 atoms): 2 to 5 s each on 4 vCPUs (AMD EPYC, Intel Xeon).", "PBEsol relaxation of a clean slab, 2 runs (96 atoms): 14 to 66 s each on 16 vCPUs (AMD EPYC).", "rev-vdW-DF2 relaxation of a clean slab, 2 runs (96 atoms): 28 to 109 s each on 16 vCPUs (AMD EPYC).", "r²SCAN+rVV10 single point of a clean slab, with the search for lower states, in the DFT code (96 atoms): 92 s on 16 vCPUs (AMD EPYC).", "r²SCAN+rVV10 states of a free atom in the DFT code (1 atoms): 95 s on 8 vCPUs (AMD EPYC).", "r²SCAN+rVV10 relaxation of a bulk metal in the DFT code (1 atoms): 14 s on 8 vCPUs (AMD EPYC).", "r²SCAN+rVV10 single point of a clean slab, for its band edges, in the DFT code (96 atoms): 9 s on one H200.", "PBEsol single point of a clean slab, with the search for lower states, in the DFT code (96 atoms): 52 s on 16 vCPUs (AMD EPYC).", "PBEsol states of a free atom in the DFT code (1 atoms): 17 s on 8 vCPUs (AMD EPYC).", "PBEsol relaxation of a bulk metal in the DFT code (1 atoms): 14 s on 8 vCPUs (AMD EPYC).", "rev-vdW-DF2 single point of a clean slab, with the search for lower states, in the DFT code (96 atoms): 68 s on 16 vCPUs (AMD EPYC).", "rev-vdW-DF2 states of a free atom in the DFT code (1 atoms): 48 s on 8 vCPUs (AMD EPYC).", "rev-vdW-DF2 relaxation of a bulk metal in the DFT code (1 atoms): 13 s on 8 vCPUs (AMD EPYC).", "HSE06+D3(BJ) single point of a clean slab, with the search for lower states, in the DFT code (96 atoms): 44 s on one H200.", "HSE06+D3(BJ) states of a free atom in the DFT code (1 atoms): 251 s on 8 vCPUs (AMD EPYC).", "HSE06+D3(BJ) single point of a clean slab, for its band edges, in the DFT code (96 atoms): 10 s on one H100."]}